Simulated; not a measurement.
{"formula": "Ti3NbMn8", "space_group": "P3m1", "property": "altermagnetism and spin splitting", "method": {"name": "r²SCAN", "program": "dft", "known_error": "Its classing of a given order agreed with a second analysis for all 137 antiferromagnets in our tests, so it is as sure as the calculated order and structure."}, "notes": ["The remaining notes are on the crystal's structure and ground state.", "A non-collinear magnetic order, of which none was calculated, may be lower.", "r²SCAN can give a metal moments that are too large, or that the real one lacks, and can choose the wrong order."], "caution": "The crystal's structure or ground state is in some doubt; see the notes after the results.", "structure": {"cell": {"a": 5.003, "c": 7.944}, "sites": [["Ti", "1a", 0, 0, 0], ["Ti", "1a", 0, 0, 0.3595], ["Ti", "1b", "1/3", "2/3", 0.4962], ["Nb", "1b", "1/3", "2/3", 0.8579], ["Mn", "1c", "2/3", "1/3", 0.4291], ["Mn", "1c", "2/3", "1/3", 0.9293], ["Mn", "3d", 0.4948, 0.5052, 0.1796], ["Mn", "3d", 0.8386, 0.1614, 0.6776]], "relaxed_in": "r²SCAN", "starting_structure": "a guess, made by putting other elements into another crystal's structure, and relaxing or resizing it with learned potentials"}, "values": {"is_altermagnet": false, "largest_spin_moment_within_a_sphere_μB": 2.93}, "ground_state": {"method": "r²SCAN", "program": "dft", "energy_above_hull_meV_per_atom": 0, "magnetic_order": "antiferromagnetic"}, "notes_on_the_results": {"notes": ["In the calculated order, spins are opposed in 2/3 of the Mn4–Mn4 pairs at 2.42 Å and in 2/3 of the Mn3–Mn3 pairs at 2.42 Å. An element's sites are numbered as they come in the structure. The real crystal's pattern can be another.", "It isn't an altermagnet, since a translation takes one spin's atoms to the other's, which makes the two spins' bands the same at every k-point. None of the orders that were searched is one.", "The remaining notes are on the crystal's structure and ground state.", "In its magnetic order, a distortion strains the crystal by up to 1.5% and shifts atoms by up to 0.10 Å, which is averaged out in the structure that is given."]}}